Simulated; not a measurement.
{"title": "Ordered monolayers of R–C≡CH (R = octadecyl) on bare W(110)", "method": "Plane-wave PAW DFT in VASP 6.6.1, at 0 K with no vibrations. rev-vdW-DF2 relaxed the structures, and r²SCAN+rVV10, optB88-vdW and BEEF-vdW are single points on those. The three vdW-DFs use VASP's recommended PAW datasets at 500 eV, and r²SCAN+rVV10 harder ones at 600 eV. The single points have real-space projectors, a dipole correction and on a metal a finer mesh of k-points than the relaxations. Smearing is Gaussian, of 0.15 eV on a metal and otherwise 0.03, and energies are extrapolated to none. At each density, rigid molecules with extended chains were packed from random starts, the learned potential PET-MAD-S with D3 relaxed and varied the best of those, and DFT relaxed the lowest few. The free molecule is the lowest of up to four conformers, with its chain extended. Where a layer seemed to lie too high it had a further start, which was built from a like layer with another tail or on a like face, or came from a longer search on the potential.", "known_errors": "This kind of calculation missed our marks against measured monolayers, each of which was compared at its measured density, or else at the one with the lowest energy per molecule. For 33 layers the change of work function was off by 0.5 to 0.6 eV (69 to 87%, by the functional), mostly too negative, which is about as poor as guessing one value. Only 8 of those were measured from a clean face, and there rev-vdW-DF2 was off by 0.4 eV (56%). The tilts of 22 were off by 23° (109%), mostly too large. The thicknesses of 13 were off by 18%, and the densities of 18 by 19%, both mostly too small. The energies are unchecked. A second, harder search of 55 random layers found a packing over 0.1 eV lower for 3 of them, by up to 0.3 eV (16%). It moved their changes of work function, which depend strongly on the packing, by about 0.14 eV (12%) on average, and by up to 1.6 eV. Finer k-points moved 16 layers' energies by at most 0.02 eV (0.3% on average). The layer is a perfect crystal with at most three molecules in its cell, on a flat face. So small a cell can space the heads unevenly, which overstates a layer's crowding. A real layer has disordered chains, domains and pinholes, and may rebuild the face, as thiolates do on Cu, Ag and Au by binding adatoms. The search started from the stated form of the head, with acidic protons free to move, so another form may be lower. No barrier to forming the layer, or to its falling apart, was calculated. The energies leave out the entropy that a gas loses on binding, and any solvent, so they don't by themselves say which density forms. ", "face": {"name": "bare W(110)", "made": "The slab was cut from the bulk crystal, with 4 atomic layers. The lowest 2 are held at the bulk's places. It keeps the lattice constants of r²SCAN+rVV10, and was relaxed again in each layer's own cell."}, "molecule": {"formula": "C₂₀H₃₈", "smiles": "C#CCCCCCCCCCCCCCCCCCC", "R": "octadecyl"}, "equation": "R–C≡CH → RCC* + ½ H₂", "notation": "* marks what is on the face, and a negative energy is downhill from the clean face and the gas. A tilt is from the face's normal, and the thickness runs from the clean face's highest atom to each molecule's highest, both other than H, and is averaged over the cell's molecules. The change of work function is that of the vacuum level over the face, against that under the slab.", "layers": [{"molecules_per_nm²": 4.72, "area_per_molecule_Å²": 21.2, "molecules_in_the_cell": 1, "k_points": "9×10", "energy_of_the_equation_per_molecule_eV": {"rev-vdW-DF2": -5.16, "r²SCAN+rVV10": -5.48, "optB88-vdW": -5.57, "BEEF-vdW": -4.48}, "energy_per_area_in_rev-vdW-DF2_eV_per_nm²": -24.4, "change_of_work_function_eV": {"rev-vdW-DF2": -1.14, "r²SCAN+rVV10": -1.25, "optB88-vdW": -1.08, "BEEF-vdW": -1.04}, "work_function_of_the_clean_slab_eV": {"rev-vdW-DF2": 5.07, "r²SCAN+rVV10": 5.02, "optB88-vdW": 5.07, "BEEF-vdW": 5.07}, "tilt_of_each_tail_degrees": [34], "thickness_Å": 20.9, "gauche_bonds_within_the_cell's_tails": 0, "each_molecule's_bonds_to_the_face_Å": ["C–W 2.01, C–W 2.17, C–W 2.17, C–W 2.18, C–W 2.40, C–W 2.43"], "packings_relaxed_with_the_potential": 57, "DFT's_other_packings_above_it_eV_per_molecule": [0.01, 0.17]}, {"molecules_per_nm²": 4.04, "area_per_molecule_Å²": 24.7, "molecules_in_the_cell": 2, "k_points": "5×8", "energy_of_the_equation_per_molecule_eV": {"rev-vdW-DF2": -5.19, "r²SCAN+rVV10": -5.5, "optB88-vdW": -5.57, "BEEF-vdW": -4.62}, "energy_per_area_in_rev-vdW-DF2_eV_per_nm²": -21.0, "change_of_work_function_eV": {"rev-vdW-DF2": -1.13, "r²SCAN+rVV10": -1.25, "optB88-vdW": -1.07, "BEEF-vdW": -1.04}, "work_function_of_the_clean_slab_eV": {"rev-vdW-DF2": 5.06, "r²SCAN+rVV10": 5.02, "optB88-vdW": 5.08, "BEEF-vdW": 5.07}, "tilt_of_each_tail_degrees": [42, 43], "thickness_Å": 18.8, "gauche_bonds_within_the_cell's_tails": 0, "each_molecule's_bonds_to_the_face_Å": ["C–W 2.02, C–W 2.18, C–W 2.19, C–W 2.20, C–W 2.39, C–W 2.42", "C–W 2.02, C–W 2.18, C–W 2.18, C–W 2.19, C–W 2.34, C–W 2.35"], "packings_relaxed_with_the_potential": 78, "DFT's_other_packings_above_it_eV_per_molecule": [0.13]}, {"molecules_per_nm²": 3.54, "area_per_molecule_Å²": 28.3, "molecules_in_the_cell": 1, "k_points": "8×8", "energy_of_the_equation_per_molecule_eV": {"rev-vdW-DF2": -5.3, "r²SCAN+rVV10": -5.62, "optB88-vdW": -5.67, "BEEF-vdW": -4.67}, "energy_per_area_in_rev-vdW-DF2_eV_per_nm²": -18.8, "change_of_work_function_eV": {"rev-vdW-DF2": -1.08, "r²SCAN+rVV10": -1.19, "optB88-vdW": -1.04, "BEEF-vdW": -0.98}, "work_function_of_the_clean_slab_eV": {"rev-vdW-DF2": 5.06, "r²SCAN+rVV10": 5.01, "optB88-vdW": 5.05, "BEEF-vdW": 5.05}, "tilt_of_each_tail_degrees": [50], "thickness_Å": 16.6, "gauche_bonds_within_the_cell's_tails": 0, "each_molecule's_bonds_to_the_face_Å": ["C–W 2.02, C–W 2.19, C–W 2.20, C–W 2.22, C–W 2.33, C–W 2.35"], "packings_relaxed_with_the_potential": 74, "DFT's_other_packings_above_it_eV_per_molecule": [0.02, 0.08]}], "between_the_densities": {"molecules_per_nm²_with_the_lowest_energy_per_molecule": {"rev-vdW-DF2": 3.54, "r²SCAN+rVV10": 3.54, "optB88-vdW": 3.54, "BEEF-vdW": 3.54}, "one_density_is_within_0.05_eV_of_the_lowest_in_every_method": true, "energy_of_each_added_molecule_eV": {"from 3.54 to 4.04 per nm²": {"rev-vdW-DF2": -4.4, "r²SCAN+rVV10": -4.7, "optB88-vdW": -4.8, "BEEF-vdW": -4.2}, "from 4.04 to 4.72 per nm²": {"rev-vdW-DF2": -5.0, "r²SCAN+rVV10": -5.4, "optB88-vdW": -5.6, "BEEF-vdW": -3.7}}, "note": "An added molecule's energy is a small difference between two layers, which magnifies their errors several times."}, "structure_of_one_layer": {"molecules_per_nm²": 4.72, "cell_Å": [[0.913, 5.162, 0.0], [-3.65, 2.581, 0.0], [0.0, 0.0, 54.0]], "atoms_Å": ["W -2.74 3.87 1.00 held", "W -1.83 5.16 3.24 held", "W -1.83 1.28 5.48", "W -0.91 2.58 7.68", "W 0.00 3.87 1.00 held", "W 0.00 0.00 3.24 held", "W -2.73 3.88 5.48", "W -1.81 5.14 7.79", "W -1.83 1.29 1.00 held", "W -0.91 2.58 3.24 held", "W -0.00 3.87 5.50", "W -3.65 2.58 7.68", "C -3.11 6.07 9.01", "C -4.21 6.88 9.37", "C -4.48 7.16 10.84", "C -5.69 6.45 11.44", "C -5.86 6.81 12.91", "C -7.12 6.25 13.58", "C -7.26 6.68 15.04", "C -8.53 6.17 15.71", "C -8.66 6.63 17.16", "C -9.94 6.13 17.85", "C -10.07 6.59 19.29", "C -11.34 6.09 19.98", "C -11.48 6.56 21.43", "C -12.74 6.05 22.12", "C -12.87 6.53 23.57", "C -14.13 6.03 24.27", "C -14.26 6.51 25.71", "C -15.51 6.00 26.42", "C -15.64 6.49 27.86", "C -16.89 5.96 28.56", "H -4.61 8.25 10.96", "H -3.57 6.88 11.42", "H -6.60 6.72 10.87", "H -5.58 5.35 11.32", "H -5.89 7.92 13.00", "H -4.97 6.49 13.48", "H -7.10 5.14 13.52", "H -8.01 6.57 13.01", "H -7.24 7.79 15.09", "H -6.37 6.34 15.61", "H -9.41 6.51 15.14", "H -8.55 5.06 15.67", "H -8.64 7.74 17.20", "H -7.78 6.29 17.74", "H -9.96 5.02 17.81", "H -10.82 6.46 17.27", "H -9.19 6.26 19.87", "H -10.05 7.70 19.33", "H -11.36 4.98 19.95", "H -12.23 6.42 19.40", "H -11.46 7.66 21.46", "H -10.59 6.23 22.00", "H -12.76 4.95 22.09", "H -13.63 6.38 21.54", "H -11.98 6.21 24.14", "H -12.86 7.64 23.59", "H -15.03 6.35 23.69", "H -14.15 4.92 24.25", "H -13.36 6.19 26.28", "H -14.25 7.62 25.73", "H -16.41 6.31 25.85", "H -15.52 4.89 26.41", "H -15.65 7.60 27.87", "H -14.74 6.19 28.43", "H -17.80 6.25 28.02", "H -16.88 4.86 28.61", "H -16.97 6.34 29.59"]}, "run_times": ["rev-vdW-DF2 relaxation of a molecule in VASP, with the learned potential PET-MAD-S choosing the steps (58 atoms): 592 s on 32 vCPUs (AMD EPYC).", "single points of a molecule in VASP, in rev-vdW-DF2, optB88-vdW, BEEF-vdW (58 atoms): 453 s on 32 vCPUs (Intel Xeon).", "single points of a molecule in VASP, in r²SCAN+rVV10 (58 atoms): 410 s on 32 vCPUs (AMD EPYC).", "rev-vdW-DF2 relaxation of a molecule in VASP, with the learned potential PET-MAD-S choosing the steps (2 atoms): 160 s on 8 vCPUs (AMD EPYC).", "single points of a molecule in VASP, in rev-vdW-DF2, optB88-vdW, BEEF-vdW (2 atoms): 206 s on 8 vCPUs (AMD EPYC).", "single points of a molecule in VASP, in r²SCAN+rVV10 (2 atoms): 183 s on 8 vCPUs (AMD EPYC).", "search over packings with the learned potential PET-MAD-S and D3, 2 runs (69 to 73 atoms): 220 to 336 s each on 16 vCPUs (Intel Xeon).", "rev-vdW-DF2 relaxation in VASP, with the learned potential PET-MAD-S choosing the steps, 11 runs (69 to 142 atoms): 1,568 to 12,970 s each on 32 vCPUs (AMD EPYC, Intel Xeon).", "rev-vdW-DF2 relaxation in VASP, with the learned potential PET-MAD-S choosing the steps, 9 runs (12 to 28 atoms): 720 to 4,964 s each on 16 vCPUs (AMD EPYC, Intel Xeon).", "single points in VASP, in rev-vdW-DF2, optB88-vdW, BEEF-vdW, 5 runs (69 to 142 atoms): 2,163 to 7,579 s each on 32 vCPUs (AMD EPYC, Intel Xeon).", "single points in VASP, in r²SCAN+rVV10, 6 runs (12 to 142 atoms): 2,770 to 9,156 s each on 32 vCPUs (AMD EPYC).", "single points in VASP, in rev-vdW-DF2, with spin, 3 runs (69 to 142 atoms): 840 to 2,221 s each on 32 vCPUs (AMD EPYC).", "single points in VASP, in rev-vdW-DF2, optB88-vdW, BEEF-vdW, 5 runs (12 to 28 atoms): 2,361 to 8,638 s each on 16 vCPUs (AMD EPYC, Intel Xeon).", "search over packings with the learned potential PET-MAD-S and D3 (142 atoms): 1,112 s on 32 vCPUs (AMD EPYC)."]}